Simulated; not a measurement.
{"series": "Ordered monolayers: R = 11-aminoundecyl; bare monoclinic HfO₂(001); 3.79 molecules per nm²", "what_changes": "the head", "about": "These values are gathered from the members' own records, and the series may have further members that aren't given here. A pair of members is compared in the methods that have both. The methods disagree on it if two put it in opposite orders, each by more than any stated margin, and it's otherwise too close to tell if one is within that margin. Signs are counted likewise. A percentage is null where the mean size is within the margin. Agreement between methods doesn't show that they're right.", "quantities": [{"quantity": "the energy of the equation, per molecule, in eV", "methods_and_checks": ["Plane-wave PAW DFT in VASP 6.6.1, at 0 K with no vibrations. rev-vdW-DF2 relaxed the structures, and r²SCAN+rVV10, optB88-vdW and BEEF-vdW are single points on those. These calculations missed our marks against measured monolayers, as their changes of work function are off by 69 to 87%, mostly too negative, and their energies are unchecked. A second, harder search of 55 random layers found a packing over 0.1 eV lower for 3 of them, by up to 0.3 eV (16%). It moved their changes of work function, which depend strongly on the packing, by about 0.14 eV (12%) on average, and by up to 1.6 eV."], "members": [{"member": "R–COOH → RCOO* + H*", "note": "One of the face's O has moved by 0.8 Å under the layer, and the values include that change of the face.", "rev-vdW-DF2": -3.27, "r²SCAN+rVV10": -3.57, "optB88-vdW": -3.82, "BEEF-vdW": -2.51}, {"member": "R–PO(OH)₂ → RPO₃H* + H*", "rev-vdW-DF2": -4.29, "r²SCAN+rVV10": -4.68, "optB88-vdW": -4.85, "BEEF-vdW": -3.31}, {"member": "R–SH → RS* + H*", "rev-vdW-DF2": -2.42, "r²SCAN+rVV10": -2.69, "optB88-vdW": -2.87, "BEEF-vdW": -1.66}], "agreement": {"margin": 0.1, "all methods": {"on_each_member's_sign": {"agree": 3, "disagree": 0}, "on_each_pair's_order": {"agree": 3, "disagree": 0}}, "r²SCAN+rVV10 against rev-vdW-DF2": {"on_each_member's_sign": {"agree": 3, "disagree": 0}, "on_each_pair's_order": {"agree": 3, "disagree": 0}, "mean_difference": -0.32, "mean_absolute_difference_as_percent_of_the_mean_size": 9.6, "mean_absolute_difference_in_changes_between_members_as_percent_of_their_mean_size": 6.4}, "optB88-vdW against rev-vdW-DF2": {"on_each_member's_sign": {"agree": 3, "disagree": 0}, "on_each_pair's_order": {"agree": 3, "disagree": 0}, "mean_difference": -0.52, "mean_absolute_difference_as_percent_of_the_mean_size": 15.6, "mean_absolute_difference_in_changes_between_members_as_percent_of_their_mean_size": 5.9}, "BEEF-vdW against rev-vdW-DF2": {"on_each_member's_sign": {"agree": 3, "disagree": 0}, "on_each_pair's_order": {"agree": 3, "disagree": 0}, "mean_difference": 0.833, "mean_absolute_difference_as_percent_of_the_mean_size": 25.1, "mean_absolute_difference_in_changes_between_members_as_percent_of_their_mean_size": 11.8}}}, {"quantity": "the change of work function, in eV", "methods_and_checks": ["Plane-wave PAW DFT in VASP 6.6.1, at 0 K with no vibrations. rev-vdW-DF2 relaxed the structures, and r²SCAN+rVV10, optB88-vdW and BEEF-vdW are single points on those. These calculations missed our marks against measured monolayers, as their changes of work function are off by 69 to 87%, mostly too negative, and their energies are unchecked. A second, harder search of 55 random layers found a packing over 0.1 eV lower for 3 of them, by up to 0.3 eV (16%). It moved their changes of work function, which depend strongly on the packing, by about 0.14 eV (12%) on average, and by up to 1.6 eV."], "members": [{"member": "R–COOH → RCOO* + H*", "note": "One of the face's O has moved by 0.8 Å under the layer, and the values include that change of the face.", "rev-vdW-DF2": -3.1, "r²SCAN+rVV10": -3.17, "optB88-vdW": -3.11, "BEEF-vdW": -3.03}, {"member": "R–PO(OH)₂ → RPO₃H* + H*", "rev-vdW-DF2": -2.78, "r²SCAN+rVV10": -2.81, "optB88-vdW": -2.78, "BEEF-vdW": -2.71}, {"member": "R–SH → RS* + H*", "rev-vdW-DF2": -1.47, "r²SCAN+rVV10": -1.46, "optB88-vdW": -1.46, "BEEF-vdW": -1.41}], "agreement": {"margin": 0.3, "all methods": {"on_each_member's_sign": {"agree": 3, "disagree": 0}, "on_each_pair's_order": {"agree": 3, "disagree": 0}}, "r²SCAN+rVV10 against rev-vdW-DF2": {"on_each_member's_sign": {"agree": 3, "disagree": 0}, "on_each_pair's_order": {"agree": 3, "disagree": 0}, "mean_difference": -0.03, "mean_absolute_difference_as_percent_of_the_mean_size": 1.5, "mean_absolute_difference_in_changes_between_members_as_percent_of_their_mean_size": 4.9}, "optB88-vdW against rev-vdW-DF2": {"on_each_member's_sign": {"agree": 3, "disagree": 0}, "on_each_pair's_order": {"agree": 3, "disagree": 0}, "mean_difference": 0.0, "mean_absolute_difference_as_percent_of_the_mean_size": 0.3, "mean_absolute_difference_in_changes_between_members_as_percent_of_their_mean_size": 1.2}, "BEEF-vdW against rev-vdW-DF2": {"on_each_member's_sign": {"agree": 3, "disagree": 0}, "on_each_pair's_order": {"agree": 3, "disagree": 0}, "mean_difference": 0.0667, "mean_absolute_difference_as_percent_of_the_mean_size": 2.7, "mean_absolute_difference_in_changes_between_members_as_percent_of_their_mean_size": 0.6}}}]}